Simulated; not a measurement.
{"material": "P2₁/c MoO₂(100) on Immm K₂PtS₂(013)", "family": "metals on semiconductors and insulators", "design": {"substrate": "K2PtS2", "film": "MoO2", "fit": 1}, "method": "One abrupt interface between two stoichiometric slabs in vacuum, at 0 K, with the film strained to the substrate. Indices are on the axes of each space group's standard setting. Each crystal was relaxed beforehand in r²SCAN+rVV10 in VASP. The learned potential PET-MAD ranked its faces and endings, and with D3 chose the arrangement, and but for magnetic metals and some other magnets set the film's thinning and inner displacements and each slab's far face, which DFT holds as they are. r²SCAN+rVV10 in our DFT code (PAW, 480 eV, dipole correction) relaxed up to 6 Å on each side of the interface, and the same atoms of each slab alone, for up to three pairs of endings. The values are those of the pair with the highest work of separation less the cost of its two cuts, which is the potential's less what the bare slabs gain in DFT. Band edges are those of the unstrained bulk crystals in HSE06, plus any spin–orbit shift from r²SCAN in VASP, lined up by the atoms' potentials in each slab's middle, and followed to the interface along any field there.", "check_against_measurements": {"summary": "The barriers were compared with published measurements on 249 pairs, whatever face was measured and with a pair's two barriers related by its measured gap, and were 0.45 eV off for electrons and 0.53 for holes (root mean square), with the largest misses on wide gaps. Their differences between two substrates under one metal beat predicting none, though for electrons only narrowly without the gaps of over 5 eV, but those between two metals on one substrate didn't: they were 0.44 eV off against 0.38, though 70% of those measured at 0.2 eV or more had the right sign. The works were compared with those of 62 pairs, mostly from liquid drops on ceramics or glass and then raised by 28% (the median by which the solid metals' calculated surface energies exceed their liquids' measured surface tensions), and were 0.76 J/m² too high on average, most of all on nitrides, SiC and diamond, and their differences were worse than predicting none (1.04 against 0.54 J/m²). The dipole is unchecked. Where two metals' barriers were calculated to differ by 0.65 eV or more, the measured difference was typically a third of that, so a ranking of metals is the calculation's, and may not hold in real contacts. The 25 electron barriers that were calculated at 0.6 eV or less, with 1.5 eV or more for holes, were 0.5 eV too low on average. About a fifth of the library was added after this comparison: most of its magnets, ordered alloys and semimetals, every crystal of over 24 atoms, and those with Pr, Nd or a noble gas. Eleven electron barriers with those metals, seven of them Cr's, were then 0.77 eV off, or 0.43 without Cr on BN, which was 2.2 eV too low. Three more were stopped unfinished.", "properties": {"electron barrier": {"bar": "missed, with an error in a change of substrate of 0.63 eV, against a bar of 0.40 and 1.31 for predicting no change", "least_change_taken_as_resolved": "0.65 eV"}, "hole barrier": {"bar": "missed, with an error in a change of substrate of 0.80 eV, against a bar of 0.40 and 1.71 for predicting no change", "least_change_taken_as_resolved": "0.8 eV"}}, "failed": {"a barrier's change between two metals on one substrate": "an error of 0.44 eV, against a bar of 0.40 and 0.38 for predicting no change", "work of separation": "an error in a change of 1.04 J/m², against a bar of 0.45 and 0.54 for predicting no change"}}, "known_limit": "Against measurements of liquid metals on crystals with a gap, this method's works of separation did worse than predicting no change. They are those of ideal, clean faces, and can be many times the measured ones, above all on diamond, SiC and nitrides. Our DFT code often warns that a k-mesh, which is shifted off Γ, lacks the crystal's symmetry. For 107 bulk crystals with that warning, the HSE06 gaps were within 0.1 eV of VASP's. Its effect on the slabs is untested.", "warnings": ["MoO₂ is taken to have no magnetic order, and so has no spin here, whether or not r²SCAN would give it a moment.", "Nothing tests how far the two crystals would react in time, or whether this interface could be grown. Other faces, endings or oxygen contents can give very different values."], "caution": "Some of these results are doubtful; see the notes after them.", "substrate": {"formula": "K2PtS2", "space_group": "Immm", "lattice_lengths_A": [3.61, 7.057, 9.307], "face": "(013)", "cells_in_the_ending": 1, "outer_planes_before_relaxing": "S, KPt at 0.5 Å, K at 0.8 Å, S at 1.2 Å", "on_the_relaxed_bare_face": "each element's outermost atom lies at a depth of 0.0 Å for S, 0.4 Å for K and 0.7 Å for Pt", "hse06_gap_eV": 2.4, "r2scan_rvv10_gap_without_spin_orbit_coupling_eV": 1.49, "spin_orbit_coupling_included": true, "bare_ionisation_energy_eV": 4.3, "bare_electron_affinity_eV": 1.9}, "film": {"formula": "MoO2", "space_group": "P2_1/c", "lattice_lengths_A": [5.534, 4.865, 5.636], "face": "(100)", "cells_in_the_ending": 1, "outer_planes_before_relaxing": "O₂, Mo₂ at 0.8 Å, O₂ at 1.3 Å, O₂ at 2.4 Å", "on_the_relaxed_bare_face": "each element's outermost atom lies at a depth of 0.0 Å for O and 0.8 Å for Mo", "note": "The lattice lengths are the unstrained crystal's, and the bare levels the strained film's.", "bare_work_function_eV": 4.34}, "fit": "3 cells of MoO₂(100) on 2 of K₂PtS₂(013), with [011] along [100], in 83.5 Å² and 188 atoms; the film is strained by +4.8% and −3.1% in the plane and −0.3% along its normal", "values": {"electron_barrier_eV": 1.47, "hole_barrier_eV": 0.94, "work_of_separation_J_per_m2": 1.06, "shortest_distance_across_A": 2.53, "interface_dipole_eV": 0.98}, "standard_errors": {"electron_barrier_eV": 0.06, "hole_barrier_eV": 0.06, "interface_dipole_eV": 0.06}, "definitions": {"electron_barrier_eV": "The substrate's conduction edge less the Fermi level.", "hole_barrier_eV": "The Fermi level less the substrate's valence edge.", "work_of_separation_J_per_m2": "The energy to part the interface into two relaxed slabs, with the film still strained.", "shortest_distance_across_A": "The shortest distance between an atom of the substrate and one of the film.", "interface_dipole_eV": "How far joining raises the film's levels against the substrate's, from where a common vacuum level puts them.", "standard_errors": "Rough allowances for tied endings, a field in a slab, charge in r²SCAN's bands or a semimetal's gap on the k-mesh. They aren't statistical, and leave out the method's own error."}, "search": ["the learned potential PET-MAD, with D3's dispersion, relaxed 32 placings, and has a work of separation of 1.10 J/m² for this one", "K₂PtS₂ ends, before relaxing and in one cell of its face, in S, KPt at 0.5 Å, K at 0.8 Å, S at 1.2 Å", "MoO₂ ends, before relaxing and in one cell of its face, in O₂, Mo₂ at 0.8 Å, O₂ at 1.3 Å, O₂ at 2.4 Å"], "other_endings": [], "bonding": "shortest distance across 2.53 Å (Mo–S, the film's atom first); contacts within 1.17 times their covalent radii and 0.7 Å of both atoms' shortest: Mo–S 2.4 per nm² at 2.53–2.57 Å, O–K 8.4 per nm² at 2.60–2.97 Å", "structure": {"cell_A": [[-7.22, 0.0, 0.0], [-1.805, -11.564, 0.0], [0.0, 0.0, 50.4]], "symbols": "S K Pt K S S K Pt K S S K Pt K S S K Pt K S S K Pt K S S K Pt K S S K Pt K S S K Pt K S S K Pt K S S K Pt K S S K Pt K S S K Pt K S S K Pt K S S K Pt K S S K Pt K S S K Pt K S O O Mo Mo O O O O Mo Mo O O O O Mo Mo O O O O Mo Mo O O O O Mo Mo O O O O Mo Mo O O O O Mo Mo O O O O Mo Mo O O O O Mo Mo O O O O Mo Mo O O O O Mo Mo O O O O Mo Mo O O O O Mo Mo O O O O Mo Mo O O O O Mo Mo O O O O Mo Mo O O O O Mo Mo O O O O Mo Mo O O", "substrate_atoms": 80, "positions_from_the_learned_potential_A": [[-3.61, -0.32, 7.27], [-3.61, -6.86, 7.7], [-3.61, -10.52, 7.92], [-5.41, -2.57, 8.14], [-5.42, -9.14, 8.56], [-5.42, -5.4, 9.81], [-3.61, -0.08, 10.5], [-3.61, -4.07, 10.57], [-3.61, -8.02, 10.93], [-5.42, -2.72, 11.32], [-3.61, -10.58, 12.89], [-5.42, -5.22, 13.29], [-5.42, -9.18, 13.51], [-3.61, -1.56, 13.73], [-3.61, -7.77, 14.12], [-3.61, -4.12, 15.73], [-3.61, -10.33, 16.13], [-5.42, -2.71, 16.35], [-5.42, -6.67, 16.57], [-3.61, -1.31, 16.96], [-5.42, -9.22, 18.57], [-3.61, -3.87, 18.97], [-3.61, -7.82, 19.19], [-5.42, -0.21, 19.41], [-5.42, -6.41, 19.8], [-5.42, -2.76, 21.41], [-5.42, -8.97, 21.81], [-3.61, -1.36, 22.03], [-3.61, -5.31, 22.25], [-3.61, -11.52, 22.64], [-3.6, -7.86, 24.28], [-5.41, -2.52, 24.65], [-5.41, -6.48, 24.9], [-5.42, -10.4, 25.0], [-3.61, -5.11, 25.61], [-3.58, -1.41, 27.03], [-3.77, -7.76, 27.65], [-3.64, -11.51, 27.56], [-5.28, -3.74, 28.03], [-5.54, -10.2, 28.09], [-7.22, -0.32, 7.27], [-7.22, -6.86, 7.7], [-7.22, -10.52, 7.92], [-1.8, -2.57, 8.14], [-1.81, -9.14, 8.56], [-1.81, -5.4, 9.81], [-7.22, -0.08, 10.5], [-7.22, -4.07, 10.57], [-7.22, -8.02, 10.93], [-1.81, -2.72, 11.32], [-7.22, -10.58, 12.89], [-1.81, -5.22, 13.29], [-1.81, -9.18, 13.51], [-7.22, -1.56, 13.73], [-7.22, -7.77, 14.12], [-7.22, -4.12, 15.73], [-7.22, -10.33, 16.13], [-1.81, -2.71, 16.35], [-1.81, -6.67, 16.57], [-7.22, -1.31, 16.96], [-1.81, -9.22, 18.57], [-7.22, -3.87, 18.97], [-7.22, -7.82, 19.19], [-1.81, -0.21, 19.41], [-1.81, -6.41, 19.8], [-1.81, -2.76, 21.41], [-1.81, -8.97, 21.81], [-7.22, -1.36, 22.03], [-7.22, -5.31, 22.25], [-7.22, -11.52, 22.64], [-7.22, -7.84, 24.23], [-1.82, -2.55, 24.61], [-1.8, -6.46, 24.91], [-1.81, -10.41, 24.96], [-7.19, -5.06, 25.51], [-7.29, -1.4, 26.97], [-7.33, -7.55, 27.54], [-5.46, -0.02, 27.48], [-1.68, -3.87, 27.82], [-1.76, -10.05, 27.98], [-6.61, -10.9, 43.13], [-2.57, -1.12, 42.97], [-8.38, -10.56, 42.33], [-4.96, -10.88, 42.28], [-5.29, -8.85, 41.83], [-3.07, -10.56, 41.84], [-3.43, -0.26, 40.67], [-7.48, -10.15, 40.7], [-2.14, -10.01, 40.13], [-5.65, -9.85, 40.14], [-3.92, -9.51, 39.33], [-6.32, -7.99, 39.43], [-2.69, -1.41, 38.39], [-6.29, -10.61, 38.31], [-4.5, -0.92, 37.57], [-6.97, -8.71, 37.57], [-3.25, -10.64, 37.02], [-5.16, -8.42, 37.02], [-7.25, -9.79, 35.92], [-3.54, -0.45, 35.92], [-4.2, -7.96, 35.37], [-1.72, -0.17, 35.37], [-6.0, -7.46, 34.55], [-4.23, -9.81, 34.63], [-6.57, -10.97, 33.58], [-2.35, -0.88, 33.49], [-8.36, -10.42, 32.8], [-4.85, -10.54, 32.75], [-5.35, -8.61, 32.25], [-3.02, -10.25, 32.28], [-3.35, -0.0, 31.03], [-7.45, -9.92, 31.03], [-2.12, -10.01, 30.52], [-5.54, -9.6, 30.55], [-3.78, -9.21, 29.99], [-6.16, -7.68, 29.87], [-3.6, -7.05, 43.13], [-8.59, -8.83, 42.97], [-5.37, -6.71, 42.33], [-1.95, -7.03, 42.28], [-2.28, -5.0, 41.83], [-7.28, -6.7, 41.84], [-2.23, -7.97, 40.67], [-4.47, -6.3, 40.7], [-6.35, -6.15, 40.13], [-2.64, -6.0, 40.14], [-0.91, -5.65, 39.33], [-3.31, -4.13, 39.43], [-1.49, -9.12, 38.39], [-3.28, -6.76, 38.31], [-3.3, -8.63, 37.57], [-3.96, -4.86, 37.57], [-7.46, -6.79, 37.02], [-2.15, -4.56, 37.02], [-4.24, -5.94, 35.92], [-2.33, -8.16, 35.92], [-1.19, -4.11, 35.37], [-7.74, -7.88, 35.37], [-3.0, -3.58, 34.55], [-1.21, -5.97, 34.65], [-3.56, -7.11, 33.61], [-8.36, -8.59, 33.49], [-5.35, -6.65, 32.8], [-1.85, -6.71, 32.81], [-2.31, -4.73, 32.29], [-7.24, -6.38, 32.29], [-2.13, -7.64, 31.11], [-4.42, -6.05, 31.04], [-6.32, -6.0, 30.66], [-2.52, -5.72, 30.7], [-0.95, -5.67, 29.66], [-3.23, -3.88, 29.89], [-0.59, -3.19, 43.13], [-5.58, -4.97, 42.97], [-2.36, -2.85, 42.33], [-6.16, -3.17, 42.28], [-6.49, -1.14, 41.83], [-4.27, -2.85, 41.84], [-6.44, -4.12, 40.67], [-1.46, -2.44, 40.7], [-3.34, -2.3, 40.13], [-6.85, -2.14, 40.14], [-5.12, -1.8, 39.33], [-0.3, -0.28, 39.43], [-5.7, -5.27, 38.39], [-7.49, -2.91, 38.31], [-7.51, -4.77, 37.57], [-0.95, -1.0, 37.57], [-4.45, -2.93, 37.02], [-6.36, -0.71, 37.02], [-1.24, -2.08, 35.92], [-6.54, -4.3, 35.92], [-5.4, -0.25, 35.37], [-4.73, -4.02, 35.37], [-1.78, -11.29, 34.55], [-5.42, -2.12, 34.64], [-0.59, -3.25, 33.6], [-5.35, -4.76, 33.51], [-2.38, -2.71, 32.8], [-6.05, -2.92, 32.87], [-6.51, -0.95, 32.34], [-4.26, -2.55, 32.22], [-6.41, -3.94, 31.06], [-1.46, -2.32, 31.05], [-3.36, -2.1, 30.59], [-6.8, -1.94, 30.77], [-5.2, -1.82, 29.86], [-0.33, -0.21, 30.17]], "relaxed_positions_A": [[-3.61, -0.32, 7.27], [-3.61, -6.86, 7.7], [-3.61, -10.52, 7.92], [-5.41, -2.57, 8.14], [-5.42, -9.14, 8.56], [-5.42, -5.4, 9.81], [-3.61, -0.08, 10.5], [-3.61, -4.07, 10.57], [-3.61, -8.02, 10.93], [-5.42, -2.72, 11.32], [-3.61, -10.58, 12.89], [-5.42, -5.22, 13.29], [-5.42, -9.18, 13.51], [-3.61, -1.56, 13.73], [-3.61, -7.77, 14.12], [-3.61, -4.12, 15.73], [-3.61, -10.33, 16.13], [-5.42, -2.71, 16.35], [-5.42, -6.67, 16.57], [-3.61, -1.31, 16.96], [-5.42, -9.22, 18.57], [-3.61, -3.87, 18.97], [-3.61, -7.82, 19.19], [-5.42, -0.21, 19.41], [-5.42, -6.41, 19.8], [-5.42, -2.76, 21.41], [-5.42, -8.97, 21.81], [-3.61, -1.36, 22.03], [-3.61, -5.31, 22.25], [-3.61, -11.52, 22.64], [-3.59, -7.85, 24.27], [-5.42, -2.5, 24.68], [-5.41, -6.46, 24.9], [-5.43, -10.39, 25.01], [-3.62, -5.1, 25.62], [-3.59, -1.4, 27.08], [-3.77, -7.74, 27.66], [-3.65, -11.5, 27.58], [-5.27, -3.74, 28.05], [-5.53, -10.16, 28.08], [-7.22, -0.32, 7.27], [-7.22, -6.86, 7.7], [-7.22, -10.52, 7.92], [-1.8, -2.57, 8.14], [-1.81, -9.14, 8.56], [-1.81, -5.4, 9.81], [-7.22, -0.08, 10.5], [-7.22, -4.07, 10.57], [-7.22, -8.02, 10.93], [-1.81, -2.72, 11.32], [-7.22, -10.58, 12.89], [-1.81, -5.22, 13.29], [-1.81, -9.18, 13.51], [-7.22, -1.56, 13.73], [-7.22, -7.77, 14.12], [-7.22, -4.12, 15.73], [-7.22, -10.33, 16.13], [-1.81, -2.71, 16.35], [-1.81, -6.67, 16.57], [-7.22, -1.31, 16.96], [-1.81, -9.22, 18.57], [-7.22, -3.87, 18.97], [-7.22, -7.82, 19.19], [-1.81, -0.21, 19.41], [-1.81, -6.41, 19.8], [-1.81, -2.76, 21.41], [-1.81, -8.97, 21.81], [-7.22, -1.36, 22.03], [-7.22, -5.31, 22.25], [-7.22, -11.52, 22.64], [-7.22, -7.82, 24.21], [-1.82, -2.52, 24.64], [-1.8, -6.44, 24.91], [-1.81, -10.41, 24.99], [-7.19, -5.05, 25.52], [-7.28, -1.41, 27.08], [-7.34, -7.55, 27.54], [-5.45, 0.01, 27.51], [-1.69, -3.88, 27.83], [-1.77, -10.04, 28.0], [-6.6, -10.89, 43.12], [-2.57, -1.11, 42.96], [-8.38, -10.55, 42.32], [-4.96, -10.87, 42.27], [-5.29, -8.84, 41.82], [-3.06, -10.55, 41.83], [-3.43, -0.25, 40.66], [-7.47, -10.14, 40.69], [-2.14, -10.0, 40.12], [-5.65, -9.84, 40.13], [-3.92, -9.5, 39.32], [-6.32, -7.98, 39.42], [-2.69, -1.4, 38.38], [-6.29, -10.6, 38.3], [-4.5, -0.91, 37.56], [-6.97, -8.7, 37.56], [-3.24, -10.63, 37.01], [-5.15, -8.41, 37.01], [-7.25, -9.78, 35.91], [-3.53, -0.44, 35.91], [-4.19, -7.95, 35.36], [-1.72, -0.16, 35.36], [-6.0, -7.44, 34.57], [-4.23, -9.81, 34.63], [-6.56, -10.95, 33.58], [-2.35, -0.86, 33.49], [-8.35, -10.38, 32.82], [-4.84, -10.52, 32.75], [-5.33, -8.59, 32.26], [-3.01, -10.23, 32.3], [-3.34, -0.0, 31.05], [-7.41, -9.91, 31.11], [-2.08, -9.96, 30.55], [-5.53, -9.58, 30.54], [-3.77, -9.22, 30.02], [-6.15, -7.64, 29.87], [-3.6, -7.04, 43.12], [-8.59, -8.82, 42.96], [-5.37, -6.7, 42.32], [-1.95, -7.02, 42.27], [-2.28, -4.99, 41.82], [-7.28, -6.69, 41.83], [-2.22, -7.96, 40.66], [-4.46, -6.29, 40.69], [-6.35, -6.14, 40.12], [-2.64, -5.99, 40.13], [-0.91, -5.64, 39.32], [-3.31, -4.12, 39.42], [-1.49, -9.11, 38.38], [-3.28, -6.75, 38.3], [-3.29, -8.62, 37.56], [-3.96, -4.85, 37.56], [-7.46, -6.78, 37.01], [-2.15, -4.55, 37.01], [-4.24, -5.93, 35.91], [-2.33, -8.15, 35.91], [-1.18, -4.1, 35.36], [-7.74, -7.87, 35.36], [-2.99, -3.56, 34.56], [-1.21, -5.97, 34.65], [-3.58, -7.08, 33.59], [-8.37, -8.56, 33.5], [-5.35, -6.64, 32.8], [-1.84, -6.69, 32.82], [-2.31, -4.72, 32.31], [-7.23, -6.39, 32.27], [-2.1, -7.64, 31.13], [-4.41, -6.05, 31.09], [-6.34, -5.96, 30.67], [-2.53, -5.72, 30.73], [-0.95, -5.65, 29.67], [-3.23, -3.88, 29.92], [-0.59, -3.18, 43.12], [-5.58, -4.96, 42.96], [-2.36, -2.84, 42.32], [-6.16, -3.16, 42.27], [-6.49, -1.13, 41.82], [-4.27, -2.84, 41.83], [-6.44, -4.11, 40.66], [-1.46, -2.43, 40.69], [-3.34, -2.29, 40.12], [-6.85, -2.13, 40.13], [-5.12, -1.79, 39.32], [-0.3, -0.27, 39.42], [-5.7, -5.26, 38.38], [-7.49, -2.89, 38.3], [-7.51, -4.76, 37.56], [-0.95, -0.99, 37.56], [-4.45, -2.92, 37.01], [-6.36, -0.7, 37.01], [-1.23, -2.07, 35.91], [-6.54, -4.29, 35.91], [-5.4, -0.24, 35.36], [-4.73, -4.01, 35.36], [-1.78, -11.28, 34.58], [-5.43, -2.11, 34.66], [-0.59, -3.25, 33.58], [-5.35, -4.74, 33.51], [-2.36, -2.69, 32.8], [-6.04, -2.9, 32.85], [-6.49, -0.95, 32.37], [-4.24, -2.55, 32.23], [-6.4, -3.95, 31.07], [-1.43, -2.31, 31.06], [-3.35, -2.1, 30.61], [-6.78, -1.9, 30.77], [-5.17, -1.83, 29.86], [-0.3, -0.17, 30.19]], "largest_force_eV_per_A": 0.062}, "notes_on_the_results": {"warnings": ["The slab of K₂PtS₂ carries a field, by which its levels are put 0.41 eV higher at the interface than in its middle. The values are less sure for that.", "Alone, the slab of K₂PtS₂ has states deep in its gap, as a face that isn't fully reconstructed does. Its bare levels, the dipole and the work may therefore be far from a real surface's, and so may the line-up where the crystals hardly bond."]}, "run_times": ["structure search with the learned potential PET-MAD and D3 (188 atoms): 811 s on 16 vCPUs (AMD EPYC).", "r²SCAN+rVV10 potentials and edges of a bulk crystal in our DFT code (5 atoms): 10 s on 16 vCPUs (Intel Xeon).", "HSE06 band edges of a bulk crystal in our DFT code (5 atoms): 16 s on 16 vCPUs (Intel Xeon).", "r²SCAN+rVV10 relaxation of a slab in our DFT code, 3 runs (80 to 188 atoms): 112 to 1,058 s each on 16 vCPUs (Intel Xeon).", "r²SCAN+rVV10 single point of a slab in our DFT code (188 atoms): 453 s on 60 vCPUs (Intel Xeon).", "r²SCAN+rVV10 single point of a slab in our DFT code, 2 runs (80 to 108 atoms): 150 to 234 s each on 16 vCPUs (Intel Xeon)."]}